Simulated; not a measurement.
{"formula": "RbMnP2S7", "space_group": "C2", "property": "plasma frequency and Fermi velocity", "method": {"name": "r²SCAN+rVV10", "program": "The DFT code and BoltzTraP2 26.3.1", "known_error": "In our tests on 28 metals, its plasma frequencies missed the measured ones by 13% in the median and were mostly too high, most of all in the magnets Fe and FeSn, at 1.7 and 2.6 times the measured."}, "notes": ["BoltzTraP2 interpolated the bands from 576 irreducible k-points. The sums over the Fermi surface are at 300 K, without spin–orbit coupling. The plasma frequency is Drude's, unscreened. All electrons are taken to have one mean free path λ, which isn't calculated. Correlations that make electrons heavier are left out.", "These are the figures of the magnetic order that is given, and can change much with that order.", "The remaining notes are on the crystal's structure and ground state.", "r²SCAN+rVV10 can give a metal moments that are too large, or that the real one lacks, and can choose the wrong order."], "caution": "Some of these results are doubtful; see the notes after them.", "values": {"plasma_frequency_eV": 0.54, "rms_fermi_velocity_1e5_m_per_s": 1.64, "resistivity_times_mean_free_path_1e-16_ohm_m2": 290, "lowest_plasma_frequency_eV": 0.27, "highest_plasma_frequency_eV": 0.64, "resistivity_times_mean_free_path_along_best_axis_1e-16_ohm_m2": 212, "resistivity_times_mean_free_path_along_worst_axis_1e-16_ohm_m2": null, "spin_polarisation_of_current_percent": 100}, "structure": {"cell": {"a": 8.61, "b": 9.695, "c": 6.347, "beta": 97.43}, "sites": [["Rb", "2a", 0, 0, 0], ["Mn", "2b", 0, 0.3977, 0.5], ["P", "4c", 0.1994, 0.7474, 0.5776], ["S", "2b", 0, 0.8799, 0.5], ["S", "4c", 0.1413, 0.5812, 0.7363], ["S", "4c", 0.158, 0.3728, 0.2246], ["S", "4c", 0.1917, 0.2268, 0.6822]], "relaxed_in": "r²SCAN+rVV10", "starting_structure": "a guess, made by putting other elements into another crystal's structure, and relaxing or resizing it with learned potentials"}, "ground_state": {"method": "r²SCAN+rVV10", "program": "dft", "energy_above_hull_meV_per_atom": 0, "magnetic_order": "ferromagnetic"}, "notes_on_the_results": {"notes": ["The plasma frequency is 0.64 eV along b, 0.63 at 2° from a and 0.27 at 2° from the normal to the ab plane, with a root mean square of 0.54.", "The resistivity times λ is 212 × 10⁻¹⁶ Ω m² along b, 215 along a and 1000 normal to the ab plane, with a harmonic mean of 290. A product of over 999 isn't given as a value, since it is only rough, and the k-mesh's noise can make it far too low.", "The mean plasma frequency is 0.54 eV for the majority spin and 0.00 eV for the minority spin, which add in squares. In these sums the two spins have 0.10 and 0.00 states per eV and atom. With one relaxation time, the current's spin polarisation is 100%, in favour of the majority spin.", "In this method it has few carriers, whose number rests on a slight overlap of the bands, so these figures are only rough.", "The remaining notes are on the crystal's structure and ground state.", "The ground state's bands, in r²SCAN+rVV10, touch or overlap only slightly, and that functional can close a real gap."]}, "run_times": {"this_property": ["r²SCAN+rVV10 single point with band energies, 5 runs (11 atoms, 8×8×8 k-mesh, spin-polarised): from 37 s (bands at 222 k-points) to 63 s (bands at 320 k-points) on 16 vCPUs (AMD EPYC), summing to 4.4 min.", "BoltzTraP2, band interpolation and Boltzmann transport, 3 runs (11 atoms, 2 bands): from 3 s (84 irreducible k-points) to 4 s (576 irreducible k-points) on 4 vCPUs, summing to 10 s.", "Together these used 71 vCPU-minutes."]}}